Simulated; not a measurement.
{"series": "Adsorption of ZnEt2 on GaN(0001)", "what_changes": "how the surface is ended", "about": "These values are gathered from the members' own records, and the series may have further members that aren't given here. A pair of members is compared in the methods that have both. The methods disagree on it if two put it in opposite orders, each by more than any stated margin, and it's otherwise too close to tell if one is within that margin. Signs are counted likewise. A percentage is null where the mean size is within the margin. Agreement between methods doesn't show that they're right.", "quantities": [{"quantity": "adsorption energy, in eV", "methods_and_checks": ["Plane-wave PAW DFT, with one adsorbate in a periodic slab's cell. A learned potential proposed the poses, r²SCAN+rVV10 relaxed the best, and the other functionals took its lowest structure, which they relaxed again on metals and left as it was elsewhere, so another form may be lower in them. Each value is for the lowest structure found in which the adsorbate stays whole, counted from the clean slab and the free adsorbate, and is negative for binding. A member that reacted in every start, or in effect in its lowest structure, is missing. Reactions weren't searched for and no barrier was calculated, so a member with no remark on a lower product may be only metastable too. Members can also differ in their cell, as each one's coverage shows, and unlike surfaces in their slab's thickness and in how fully they're ended."], "members": [{"member": "GaN(0001), with three Cl for every four top Ga atoms", "note": "1.0 per nm²; no bond to the surface; its class is unchecked against measurements", "r²SCAN+rVV10": -0.47, "rev-vdW-DF2": -0.4, "RPBE-D3": -0.41, "HSE06-D3": -0.55, "ωB97M-V": -0.52}, {"member": "GaN(0001), with three F for every four top Ga atoms", "note": "1.0 per nm²; Zn bonded to the surface's Ga at 2.54 Å, with 7 Ga–F bonds of the slab opened; the search also met a lower product of a reaction, at -3.36 eV in r²SCAN+rVV10; its class is unchecked against measurements", "r²SCAN+rVV10": -2.51, "rev-vdW-DF2": -1.74, "RPBE-D3": -1.79, "HSE06-D3": -2.55, "ωB97M-V": -2.34}, {"member": "GaN(0001), with H on three in four of the top Ga atoms", "note": "1.0 per nm²; C bonded to the surface's Ga at 2.10 Å, with 1 Zn–C bond much stretched; the search also met a lower product of a reaction, at -2.28 eV in r²SCAN+rVV10; its class is unchecked against measurements; its own record has a doubt", "r²SCAN+rVV10": -1.63, "rev-vdW-DF2": -1.07, "RPBE-D3": -1.04, "HSE06-D3": -1.73, "ωB97M-V": -1.63}, {"member": "GaN(0001), with NH₂ on three in four of the top Ga atoms and NH₃ on the rest", "note": "1.0 per nm²; no bond to the surface; its class is unchecked against measurements", "r²SCAN+rVV10": -0.58, "rev-vdW-DF2": -0.44, "RPBE-D3": -0.59, "HSE06-D3": -0.6, "ωB97M-V": -0.61}, {"member": "GaN(0001), with OH on three in four of the top Ga atoms and H₂O on the rest", "note": "1.0 per nm²; Zn bonded to the surface's O at 2.13 Å; counted from a metastable form of the clean slab; its class is unchecked against measurements", "r²SCAN+rVV10": -0.66, "rev-vdW-DF2": -0.28, "RPBE-D3": -0.39, "HSE06-D3": -0.61, "ωB97M-V": -0.59}], "agreement": {"margin": 0.05, "all methods": {"on_each_member's_sign": {"agree": 5, "disagree": 0}, "on_each_pair's_order": {"agree": 7, "disagree": 2, "too_close_to_tell": 1}}, "rev-vdW-DF2 against r²SCAN+rVV10": {"on_each_member's_sign": {"agree": 5, "disagree": 0}, "on_each_pair's_order": {"agree": 7, "disagree": 2, "too_close_to_tell": 1}, "mean_difference": 0.384, "mean_absolute_difference_as_percent_of_the_mean_size": 32.8, "mean_absolute_difference_in_changes_between_members_as_percent_of_their_mean_size": 35.5}, "RPBE-D3 against r²SCAN+rVV10": {"on_each_member's_sign": {"agree": 5, "disagree": 0}, "on_each_pair's_order": {"agree": 8, "disagree": 1, "too_close_to_tell": 1}, "mean_difference": 0.326, "mean_absolute_difference_as_percent_of_the_mean_size": 28.2, "mean_absolute_difference_in_changes_between_members_as_percent_of_their_mean_size": 38.8}, "HSE06-D3 against r²SCAN+rVV10": {"on_each_member's_sign": {"agree": 5, "disagree": 0}, "on_each_pair's_order": {"agree": 8, "disagree": 0, "too_close_to_tell": 2}, "mean_difference": -0.038, "mean_absolute_difference_as_percent_of_the_mean_size": 5.0, "mean_absolute_difference_in_changes_between_members_as_percent_of_their_mean_size": 7.0}, "ωB97M-V against r²SCAN+rVV10": {"on_each_member's_sign": {"agree": 5, "disagree": 0}, "on_each_pair's_order": {"agree": 9, "disagree": 0, "too_close_to_tell": 1}, "mean_difference": 0.032, "mean_absolute_difference_as_percent_of_the_mean_size": 5.5, "mean_absolute_difference_in_changes_between_members_as_percent_of_their_mean_size": 10.5}}}]}